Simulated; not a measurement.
{"material": "Pm-3m TiIr₃(110) on P-3m1 GeSb₄Te₇(0001)", "family": "metals on semiconductors and insulators", "design": {"substrate": "GeSb4Te7", "film": "TiIr3", "fit": 1}, "method": "Our DFT code. r²SCAN+rVV10 with PAW at 480 eV and a dipole correction, on two stoichiometric slabs that meet at one interface, in vacuum. A metal's slab is about 12 Å thick, and another's about 18 to 22 Å, or less in the densest crystals. The learned potential PET-MAD, with D3, thins the strained film, relaxes each slab's far face, and searches the placings of a few stored endings. It moves a magnetic metal, and some other magnets, only as a whole, and those thin as a usual metal does. For up to three pairs of endings, DFT then relaxes up to 6 Å on each side of the interface, with the rest of the film rigid, and the same atoms of each slab alone. The values are those of the pair with the highest work of separation less the cost of its two cuts, which is the potential's less what the bare slabs gain in DFT. Band edges are the unstrained bulk crystals' in HSE06, plus spin–orbit shifts from r²SCAN in VASP where an element is as heavy as Cu (in a magnet, only with Se, Br, Te or I). They are lined up by the atoms' potentials in each slab's middle, and followed to the interface along any field there. Where a metal's carriers enter r²SCAN's own bands, they are read just behind the relaxed atoms. The crystals were relaxed once beforehand in VASP's r²SCAN+rVV10, and PET-MAD ranked their faces.", "check_against_measurements": {"summary": "The barriers were compared with published measurements on 249 pairs, whatever face was measured and with a pair's two barriers related by its measured gap, and were 0.45 eV off for electrons and 0.53 for holes (root mean square), with the largest misses on wide gaps. Their differences between two substrates under one metal beat predicting none, though for electrons only narrowly without the gaps of over 5 eV, but those between two metals on one substrate didn't: they were 0.44 eV off against 0.38, though 70% of those measured at 0.2 eV or more had the right sign. The works were compared with those of 62 pairs, mostly from liquid drops on ceramics or glass and then raised by 28% (the median by which the solid metals' calculated surface energies exceed their liquids' measured surface tensions), and were 0.76 J/m² too high on average, most of all on nitrides, SiC and diamond, and their differences were worse than predicting none (1.04 against 0.54 J/m²). The dipole is unchecked. Where two metals' barriers were calculated to differ by 0.65 eV or more, the measured difference was typically a third of that, so a ranking of metals is the calculation's, and may not hold in real contacts. The 25 electron barriers that were calculated at 0.6 eV or less, with 1.5 eV or more for holes, were 0.5 eV too low on average. About a fifth of the library was added after this comparison: most of its magnets, ordered alloys and semimetals, every crystal of over 24 atoms, and those with Pr, Nd or a noble gas. Eleven electron barriers with those metals, seven of them Cr's, were then 0.77 eV off, or 0.43 without Cr on BN, which was 2.2 eV too low. Three more were stopped unfinished.", "properties": {"electron barrier": {"bar": "missed, with an error in a change of substrate of 0.63 eV, against a bar of 0.40 and 1.31 for predicting no change", "least_change_taken_as_resolved": "0.65 eV"}, "hole barrier": {"bar": "missed, with an error in a change of substrate of 0.80 eV, against a bar of 0.40 and 1.71 for predicting no change", "least_change_taken_as_resolved": "0.8 eV"}}, "failed": {"a barrier's change between two metals on one substrate": "an error of 0.44 eV, against a bar of 0.40 and 0.38 for predicting no change", "work of separation": "an error in a change of 1.04 J/m², against a bar of 0.45 and 0.54 for predicting no change"}}, "known_limit": "Against measurements of liquid metals on crystals with a gap, this method's works of separation did worse than predicting no change. They are those of ideal, clean faces, and can be many times the measured ones, above all on diamond, SiC and nitrides.", "no_result": "The band edges of bulk GeSb₄Te₇ couldn't be calculated, so no DFT was run on the interface. The electrons did not reach self-consistency.", "run_times": ["structure search with the learned potential PET-MAD and D3 (140 atoms): 222 s on 16 vCPUs (AMD EPYC).", "r²SCAN+rVV10 potentials and edges of a bulk crystal in our DFT code (12 atoms): 17 s on 16 vCPUs (AMD EPYC).", "HSE06 band edges of a bulk crystal in our DFT code (12 atoms): 36 s on 16 vCPUs (AMD EPYC).", "a step, with no result: 393 s on 16 vCPUs (AMD EPYC)."]}